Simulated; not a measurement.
{"formula": "Fe15Ge", "space_group": "Cmmm", "property": "magnetic ground state among collinear orders", "method": {"name": "r²SCAN", "program": "dft", "known_error": "On metals of V to Ni other than oxides and halides in our tests, it told rightly whether a magnet has a net moment or is an antiferromagnet in 82 of 96, made strong magnets' net moments 14% too large on average, and gave moments to 13 of 22 that have no magnetic order. Its competing phases and elements may have used one too. Put on one zero, their energies agreed within 0.13 meV per atom in nine of ten, but about one magnetic run in fifty ended in another state."}, "notes": ["The moments are spins alone, and a site's is that within a sphere whose radius is about 0.4 of its atom's shortest bond.", "A label such as Fe1 counts that element's sites, in the structure's order.", "Moments that are too large can reverse the polarisation's sign, as they do in iron.", "In our tests r²SCAN made most magnetic metals' net moments too large, a few by over half. A weak moment can be several times too large, and even a large one may not be real."], "caution": "Some of these results are doubtful; see the notes after them.", "structure": {"cell": {"a": 5.768, "b": 8.107, "c": 8.082}, "sites": [["Fe", "2a", 0, 0, 0], ["Fe", "2b", 0.5, 0, 0], ["Fe", "2c", 0.5, 0, 0.5], ["Fe", "4e", 0.25, 0.25, 0], ["Fe", "4f", 0.25, 0.25, 0.5], ["Fe", "8n", 0, 0.2485, 0.2506], ["Fe", "8o", 0.2551, 0, 0.2469], ["Ge", "2d", 0, 0, 0.5]], "relaxed_in": "r²SCAN", "starting_structure": "a guess, made by putting other elements into another crystal's structure, and relaxing or resizing it with learned potentials"}, "values": {"magnetic_order": "ferromagnetic", "kind_of_order_is_decided_in_this_method": true, "net_moment_μB_per_formula_unit": 38.94, "magnetisation_T": 2.4, "site_moments_μB": {"Fe1": 2.83, "Fe2": 2.72, "Fe3": 2.73, "Fe4": 2.81, "Fe5": 2.61, "Fe6": 2.77, "Fe7": 2.73, "Ge": -0.11}, "spin_polarisation_at_fermi_level_percent": -41, "list_of_orders": [{"order": "parallel spins", "energy_meV_per_magnetic_atom": 0}, {"order": "spins opposed in none of the Fe2–Fe7 pairs at 2.44 Å, none of the Fe5–Fe6 pairs at 2.48 Å, none of the Fe1–Fe7 pairs at 2.48 Å, all of the Fe3–Fe7 pairs at 2.48 Å and none of the Fe4–Fe6 pairs at 2.49 Å", "energy_meV_per_magnetic_atom": 97}, {"order": "spins opposed in none of the Fe2–Fe7 pairs at 2.44 Å, none of the Fe5–Fe6 pairs at 2.48 Å, all of the Fe1–Fe7 pairs at 2.48 Å, none of the Fe3–Fe7 pairs at 2.48 Å and none of the Fe4–Fe6 pairs at 2.49 Å", "energy_meV_per_magnetic_atom": 99}, {"order": "spins opposed in all of the Fe2–Fe7 pairs at 2.44 Å, none of the Fe5–Fe6 pairs at 2.48 Å, none of the Fe1–Fe7 pairs at 2.48 Å, none of the Fe3–Fe7 pairs at 2.48 Å and none of the Fe4–Fe6 pairs at 2.49 Å", "energy_meV_per_magnetic_atom": 100}]}, "ground_state": {"method": "r²SCAN", "program": "dft", "energy_above_hull_meV_per_atom": 0}, "notes_on_the_results": {"notes": ["By their coarse meshes of k-points, the list's energies can be several meV off.", "The polarisation is averaged over about 0.1 eV, and is negative since it favours the minority spin.", "This is the lowest state found from 43 collinear starts. The list's distances and energies, per Fe, are from rougher runs with fewer k-points, on the structure relaxed from parallel spins. With the two compared states relaxed and with the full k-points, the best other state lies 94 meV per Fe higher. The list leaves out further states, from +141 up."]}}